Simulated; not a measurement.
{"series": "Ordered monolayers: R–C≡CH → RCC* + ½ H₂; bare Ag(111); 3.47 molecules per nm²", "what_changes": "the tail", "about": "These values are gathered from the members' own records, and the series may have further members that aren't given here. A pair of members is compared in the methods that have both. The methods disagree on it if two put it in opposite orders, each by more than any stated margin, and it's otherwise too close to tell if one is within that margin. Signs are counted likewise. A percentage is null where the mean size is within the margin. Agreement between methods doesn't show that they're right.", "quantities": [{"quantity": "the energy of the equation, per molecule, in eV", "methods_and_checks": ["Plane-wave PAW DFT in VASP 6.6.1, at 0 K with no vibrations. rev-vdW-DF2 relaxed the structures, and r²SCAN+rVV10, optB88-vdW and BEEF-vdW are single points on those. These calculations missed our marks against measured monolayers, as their changes of work function are off by 69 to 87%, mostly too negative, and their energies are unchecked. A second, harder search of 55 random layers found a packing over 0.1 eV lower for 3 of them, by up to 0.3 eV (16%). It moved their changes of work function, which depend strongly on the packing, by about 0.14 eV (12%) on average, and by up to 1.6 eV."], "members": [{"member": "R = phenyl", "rev-vdW-DF2": -0.32, "r²SCAN+rVV10": -0.5, "optB88-vdW": -0.42, "BEEF-vdW": 0.06}, {"member": "R = 1H,1H,2H,2H-perfluorodecyl", "rev-vdW-DF2": -0.74, "r²SCAN+rVV10": -1.14, "optB88-vdW": -1.27, "BEEF-vdW": -0.58}], "agreement": {"margin": 0.1, "all methods": {"on_each_member's_sign": {"agree": 1, "disagree": 0, "too_close_to_tell": 1}, "on_each_pair's_order": {"agree": 1, "disagree": 0}}, "r²SCAN+rVV10 against rev-vdW-DF2": {"on_each_member's_sign": {"agree": 2, "disagree": 0}, "on_each_pair's_order": {"agree": 1, "disagree": 0}, "mean_difference": -0.29, "mean_absolute_difference_as_percent_of_the_mean_size": 54.7, "mean_absolute_difference_in_changes_between_members_as_percent_of_their_mean_size": 52.4}, "optB88-vdW against rev-vdW-DF2": {"on_each_member's_sign": {"agree": 2, "disagree": 0}, "on_each_pair's_order": {"agree": 1, "disagree": 0}, "mean_difference": -0.315, "mean_absolute_difference_as_percent_of_the_mean_size": 59.4, "mean_absolute_difference_in_changes_between_members_as_percent_of_their_mean_size": 102.4}, "BEEF-vdW against rev-vdW-DF2": {"on_each_member's_sign": {"agree": 1, "disagree": 0, "too_close_to_tell": 1}, "on_each_pair's_order": {"agree": 1, "disagree": 0}, "mean_difference": 0.27, "mean_absolute_difference_as_percent_of_the_mean_size": 50.9, "mean_absolute_difference_in_changes_between_members_as_percent_of_their_mean_size": 52.4}}}, {"quantity": "the change of work function, in eV", "methods_and_checks": ["Plane-wave PAW DFT in VASP 6.6.1, at 0 K with no vibrations. rev-vdW-DF2 relaxed the structures, and r²SCAN+rVV10, optB88-vdW and BEEF-vdW are single points on those. These calculations missed our marks against measured monolayers, as their changes of work function are off by 69 to 87%, mostly too negative, and their energies are unchecked. A second, harder search of 55 random layers found a packing over 0.1 eV lower for 3 of them, by up to 0.3 eV (16%). It moved their changes of work function, which depend strongly on the packing, by about 0.14 eV (12%) on average, and by up to 1.6 eV."], "members": [{"member": "R = phenyl", "rev-vdW-DF2": -1.19, "r²SCAN+rVV10": -1.17, "optB88-vdW": -1.16, "BEEF-vdW": -1.0}, {"member": "R = 1H,1H,2H,2H-perfluorodecyl", "rev-vdW-DF2": 0.41, "r²SCAN+rVV10": 0.43, "optB88-vdW": 0.44, "BEEF-vdW": 0.57}], "agreement": {"margin": 0.3, "all methods": {"on_each_member's_sign": {"agree": 2, "disagree": 0}, "on_each_pair's_order": {"agree": 1, "disagree": 0}}, "r²SCAN+rVV10 against rev-vdW-DF2": {"on_each_member's_sign": {"agree": 2, "disagree": 0}, "on_each_pair's_order": {"agree": 1, "disagree": 0}, "mean_difference": 0.02, "mean_absolute_difference_as_percent_of_the_mean_size": 2.5, "mean_absolute_difference_in_changes_between_members_as_percent_of_their_mean_size": 0.0}, "optB88-vdW against rev-vdW-DF2": {"on_each_member's_sign": {"agree": 2, "disagree": 0}, "on_each_pair's_order": {"agree": 1, "disagree": 0}, "mean_difference": 0.03, "mean_absolute_difference_as_percent_of_the_mean_size": 3.8, "mean_absolute_difference_in_changes_between_members_as_percent_of_their_mean_size": 0.0}, "BEEF-vdW against rev-vdW-DF2": {"on_each_member's_sign": {"agree": 2, "disagree": 0}, "on_each_pair's_order": {"agree": 1, "disagree": 0}, "mean_difference": 0.175, "mean_absolute_difference_as_percent_of_the_mean_size": 21.9, "mean_absolute_difference_in_changes_between_members_as_percent_of_their_mean_size": 1.9}}}]}